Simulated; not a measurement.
{"material": "Fd-3m ZnAl₂O₄(110) on P4₂/mnm SnO₂(100)", "family": "junctions of semiconductors and insulators", "design": {"substrate": "SnO2", "film": "ZnAl2O4", "fit": 1}, "method": "One abrupt interface between two stoichiometric slabs in vacuum, at 0 K, with the film strained to the substrate. Indices are on the axes of each space group's standard setting. Each crystal was relaxed beforehand in r²SCAN+rVV10 in VASP. The learned potential PET-MAD ranked its faces and endings, and with D3 chose the arrangement, and but for magnetic metals and some other magnets set the film's thinning and inner displacements and each slab's far face, which DFT holds as they are. r²SCAN+rVV10 in our DFT code (PAW, 480 eV, dipole correction) relaxed up to 6 Å on each side of the interface, and the same atoms of each slab alone, for up to three pairs of endings. The values are those of the pair with the highest work of separation less the cost of its two cuts, which is the potential's less what the bare slabs gain in DFT. Band edges are those of the unstrained bulk crystals in HSE06, plus any spin–orbit shift from r²SCAN in VASP, lined up by the atoms' potentials in each slab's middle, and followed to the interface along any field there.", "check_against_measurements": {"summary": "The valence offsets were compared with published measurements on 103 pairs, whatever face was measured, and the conduction offsets on 40, many of them derived from measured gaps. They were 0.91 and 0.93 eV off (root mean square). Half of the valence offsets were within 0.38 eV, but 19 missed by over 1 eV, and the worst by 3.9 eV. Sorted afterwards, those with a face that is said to be made neutral by a partly filled plane, or with a warning of a field, did no better than predicting no change, and those with a gap of over 6 eV were about 1.2 eV off. The work and the dipole are unchecked. About a fifth of the library was added after this comparison: most of its magnets, ordered alloys and semimetals, every crystal of over 24 atoms, and those with Pr, Nd or a noble gas.", "properties": {"valence offset": {"bar": "missed, with a mean error in a change of 0.92 eV, against a bar of 0.35 and 1.76 for predicting no change", "least_change_taken_as_resolved": "0.95 eV"}, "conduction offset": {"bar": "missed, with a mean error in a change of 0.70 eV, against a bar of 0.35 and 1.42 for predicting no change", "least_change_taken_as_resolved": "0.95 eV"}}}, "known_limit": "Our DFT code often warns that a k-mesh, which is shifted off Γ, lacks the crystal's symmetry. For 107 bulk crystals with that warning, the HSE06 gaps were within 0.1 eV of VASP's. Its effect on the slabs is untested.", "warnings": ["Nothing tests how far the two crystals would react in time, or whether this interface could be grown. Other faces, endings or oxygen contents can give very different values."], "caution": "Some of these results are doubtful; see the notes after them.", "substrate": {"formula": "SnO2", "space_group": "P4_2/mnm", "lattice_lengths_A": [4.752, 4.752, 3.205], "face": "(100)", "cells_in_the_ending": 1, "outer_planes_before_relaxing": "O, Sn at 0.9 Å, O at 1.8 Å, O at 2.4 Å", "on_the_relaxed_bare_face": "each element's outermost atom lies at a depth of 0.0 Å for O and 1.0 Å for Sn", "hse06_gap_eV": 2.85, "r2scan_rvv10_gap_without_spin_orbit_coupling_eV": 1.75, "spin_orbit_coupling_included": true, "bare_ionisation_energy_eV": 9.28, "bare_electron_affinity_eV": 6.43}, "film": {"formula": "ZnAl2O4", "space_group": "Fd-3m", "lattice_lengths_A": [8.061, 8.061, 8.061], "face": "(110)", "cells_in_the_ending": 1, "outer_planes_before_relaxing": "AlO, O at 0.3 Å, Zn₂Al₂O₄ at 1.6 Å, Al₂O₂ at 2.9 Å (the cut goes through a plane of Al₂O₂, and leaves it partly filled, with AlO)", "on_the_relaxed_bare_face": "each element's outermost atom lies at a depth of 0.0 Å for O, 0.5 Å for Al and 1.3 Å for Zn", "note": "The lattice lengths are the unstrained crystal's, and the bare levels the strained film's.", "hse06_gap_eV": 6.04, "r2scan_rvv10_gap_without_spin_orbit_coupling_eV": 4.76, "spin_orbit_coupling_included": true, "bare_ionisation_energy_eV": 8.59, "bare_electron_affinity_eV": 2.55}, "fit": "1 cell of ZnAl₂O₄(110) on 3 of SnO₂(100), with [1-10] along [01-1], in 45.7 Å² and 170 atoms; the film is strained by +2.1% and −2.6% in the plane and +0.5% along its normal", "values": {"valence_offset_eV": 0.74, "conduction_offset_eV": 3.93, "work_of_separation_J_per_m2": 2.06, "shortest_distance_across_A": 1.78, "interface_dipole_eV": 0.05, "alignment": "staggered (type II), with the lower conduction edge in SnO₂ and the higher valence edge in ZnAl₂O₄"}, "standard_errors": {}, "definitions": {"valence_offset_eV": "The film's valence edge less the substrate's.", "conduction_offset_eV": "The film's conduction edge less the substrate's.", "work_of_separation_J_per_m2": "The energy to part the interface into two relaxed slabs, with the film still strained.", "shortest_distance_across_A": "The shortest distance between an atom of the substrate and one of the film.", "interface_dipole_eV": "How far joining raises the film's levels against the substrate's, from where a common vacuum level puts them."}, "search": ["the learned potential PET-MAD, with D3's dispersion, relaxed 32 placings, and has a work of separation of 2.06 J/m² for this one", "SnO₂ ends, before relaxing and in one cell of its face, in O, Sn at 0.9 Å, O at 1.8 Å, O at 2.4 Å", "ZnAl₂O₄ ends, before relaxing and in one cell of its face, in AlO, O at 0.3 Å, Zn₂Al₂O₄ at 1.6 Å, Al₂O₂ at 2.9 Å (the cut goes through a plane of Al₂O₂, and leaves it partly filled, with AlO)"], "other_endings": [], "bonding": "shortest distance across 1.78 Å (Al–O, the film's atom first); contacts within 1.17 times their covalent radii and 0.7 Å of both atoms' shortest: Al–O 4.4 per nm² at 1.78–2.11 Å, O–Sn 4.4 per nm² at 1.98–2.11 Å, Zn–O 2.2 per nm² at 2.13 Å", "structure": {"cell_A": [[3.205, 4.752, 0.0], [-6.41, 4.752, 0.0], [0.0, 0.0, 53.76]], "symbols": "O Sn O O Sn O O Sn O O Sn O O Sn O O Sn O O Sn O O Sn O O Sn O O Sn O O Sn O O Sn O O Sn O O Sn O O Sn O O Sn O O Sn O O Sn O O Sn O O Sn O O Sn O O Sn O O Sn O O Sn O O Al O Zn Zn Al Al O O O O O O Al Al O O Zn Zn Al Al O O O O O O Al Al O O Zn Zn Al Al O O O O O O Al Al O O Zn Zn Al Al O O O O O O Al Al O O Zn Zn Al Al O O O O O O Al Al O O Zn Zn Al Al O O O O O O Al Al O O Zn Zn Al Al O O O O O Al O", "substrate_atoms": 72, "positions_from_the_learned_potential_A": [[-3.21, 6.48, 7.08], [-1.6, 7.07, 8.11], [-3.2, 8.18, 8.97], [-1.6, 5.72, 9.63], [-3.21, 4.76, 10.51], [-4.81, 3.82, 11.42], [-3.2, 6.2, 11.97], [-1.6, 7.13, 12.88], [-3.2, 8.05, 13.81], [-1.6, 5.68, 14.34], [-3.2, 4.75, 15.26], [-4.81, 3.83, 16.18], [-3.2, 6.2, 16.71], [-1.6, 7.13, 17.64], [-3.2, 8.05, 18.56], [-1.6, 5.68, 19.09], [-3.2, 4.75, 20.01], [-4.82, 3.84, 20.94], [-3.25, 6.22, 21.48], [-1.63, 7.12, 22.34], [-3.18, 8.02, 23.46], [-1.62, 5.68, 23.76], [-3.23, 4.75, 24.48], [-4.57, 4.18, 25.82], [-0.0, 1.73, 7.08], [-4.81, 7.07, 8.11], [0.0, 3.43, 8.97], [-4.81, 5.72, 9.63], [-0.0, 0.01, 10.51], [1.6, 3.82, 11.42], [0.0, 1.45, 11.97], [1.6, 2.38, 12.88], [0.0, 3.3, 13.81], [-4.81, 5.68, 14.34], [0.0, 0.0, 15.26], [1.6, 3.83, 16.18], [-0.0, 1.45, 16.71], [1.6, 2.38, 17.64], [0.0, 3.3, 18.56], [-4.81, 5.68, 19.09], [0.0, 0.0, 20.01], [1.62, 3.87, 20.98], [0.03, 1.49, 21.45], [1.6, 2.44, 22.42], [-0.01, 3.33, 23.35], [-4.89, 5.74, 23.84], [-3.17, 9.46, 24.99], [1.51, 3.93, 26.08], [-0.0, 6.48, 7.08], [-1.6, 2.32, 8.11], [-3.2, 3.43, 8.97], [1.6, 5.72, 9.63], [-0.0, 4.76, 10.51], [-1.6, 3.82, 11.42], [0.0, 6.2, 11.97], [-1.6, 2.38, 12.88], [-3.2, 3.3, 13.81], [1.6, 5.68, 14.34], [-0.0, 4.75, 15.26], [-1.6, 3.83, 16.18], [0.0, 6.2, 16.71], [-1.6, 2.38, 17.64], [-3.2, 3.3, 18.56], [1.6, 5.68, 19.09], [-0.0, 4.75, 20.01], [-1.6, 3.84, 20.96], [0.01, 6.18, 21.47], [-1.57, 2.32, 22.38], [-3.22, 3.24, 23.21], [1.68, 5.64, 23.92], [0.01, 4.78, 24.79], [-1.72, 3.86, 25.5], [-2.79, 3.72, 46.68], [-1.57, 2.71, 46.14], [-0.09, 1.66, 46.18], [-3.88, 4.53, 45.36], [-0.72, 5.56, 44.78], [0.88, 2.54, 44.84], [2.62, 5.17, 44.84], [1.01, 6.26, 44.92], [-2.48, 8.74, 44.9], [-0.67, 3.68, 44.89], [-3.98, 6.45, 44.91], [-0.07, 1.63, 43.56], [1.71, 3.88, 43.85], [-3.1, 7.49, 43.7], [-1.56, 2.76, 43.43], [-3.05, 3.85, 43.39], [-1.63, 6.37, 43.38], [0.92, 4.54, 42.13], [-5.51, 5.62, 42.04], [-0.76, 7.51, 42.11], [-2.39, 5.13, 42.12], [-3.78, 6.39, 42.1], [-0.9, 3.88, 42.08], [-2.39, 8.45, 42.11], [-2.35, 1.75, 42.08], [-1.63, 6.36, 40.85], [-3.08, 3.87, 40.85], [-1.55, 2.74, 40.68], [-3.16, 7.49, 40.68], [1.73, 3.87, 40.5], [-0.03, 1.61, 40.5], [-3.93, 4.56, 39.24], [-0.78, 5.68, 39.24], [0.85, 2.74, 39.24], [2.45, 5.12, 39.24], [-2.19, 1.63, 39.24], [-2.52, 8.6, 39.24], [-0.78, 3.72, 39.24], [-3.94, 6.51, 39.24], [-0.03, 1.61, 37.98], [1.73, 3.87, 37.98], [-3.16, 7.49, 37.81], [-1.55, 2.74, 37.81], [-3.08, 3.87, 37.64], [-1.63, 6.36, 37.64], [0.88, 4.56, 36.38], [-5.59, 5.68, 36.38], [-0.75, 7.49, 36.38], [-2.36, 5.12, 36.38], [-3.79, 6.38, 36.38], [-0.92, 3.85, 36.38], [-2.38, 8.47, 36.38], [-2.34, 1.76, 36.38], [-1.63, 6.36, 35.12], [-3.08, 3.87, 35.12], [-1.55, 2.74, 34.95], [-3.16, 7.49, 34.95], [1.73, 3.87, 34.77], [-0.03, 1.61, 34.77], [-3.93, 4.56, 33.51], [-0.78, 5.68, 33.51], [0.85, 2.74, 33.51], [2.45, 5.12, 33.51], [-2.19, 1.63, 33.51], [-2.52, 8.6, 33.51], [-0.78, 3.72, 33.51], [-3.94, 6.51, 33.51], [-0.03, 1.61, 32.25], [1.73, 3.87, 32.25], [-3.16, 7.49, 32.08], [-1.55, 2.74, 32.08], [-3.08, 3.87, 31.91], [-1.63, 6.36, 31.91], [0.88, 4.57, 30.64], [-5.55, 5.62, 30.67], [-0.76, 7.49, 30.62], [-2.37, 5.12, 30.64], [-3.79, 6.37, 30.66], [-0.91, 3.88, 30.69], [-2.38, 8.44, 30.67], [-2.34, 1.77, 30.71], [-1.64, 6.34, 29.34], [-3.06, 3.86, 29.35], [-1.48, 2.76, 29.31], [-3.2, 7.43, 29.13], [1.62, 3.83, 29.0], [0.04, 1.67, 29.12], [-4.1, 4.6, 27.81], [-0.77, 5.6, 27.77], [0.91, 2.71, 27.63], [2.49, 5.14, 28.06], [1.04, 6.29, 28.11], [-2.62, 8.71, 28.01], [-0.78, 3.62, 27.78], [-3.99, 6.48, 27.77], [-0.2, 1.46, 26.47], [-1.79, 2.43, 26.56], [-0.12, 6.35, 26.0]], "relaxed_positions_A": [[-3.21, 6.48, 7.08], [-1.6, 7.07, 8.11], [-3.2, 8.18, 8.97], [-1.6, 5.72, 9.63], [-3.21, 4.76, 10.51], [-4.81, 3.82, 11.42], [-3.2, 6.2, 11.97], [-1.6, 7.13, 12.88], [-3.2, 8.05, 13.81], [-1.6, 5.68, 14.34], [-3.2, 4.75, 15.26], [-4.81, 3.83, 16.18], [-3.2, 6.2, 16.71], [-1.6, 7.13, 17.64], [-3.2, 8.05, 18.56], [-1.6, 5.68, 19.09], [-3.2, 4.75, 20.01], [-4.82, 3.83, 20.92], [-3.24, 6.22, 21.47], [-1.63, 7.12, 22.34], [-3.18, 8.03, 23.44], [-1.63, 5.69, 23.76], [-3.23, 4.75, 24.49], [-4.57, 4.16, 25.8], [-0.0, 1.73, 7.08], [-4.81, 7.07, 8.11], [0.0, 3.43, 8.97], [-4.81, 5.72, 9.63], [-0.0, 0.01, 10.51], [1.6, 3.82, 11.42], [0.0, 1.45, 11.97], [1.6, 2.38, 12.88], [0.0, 3.3, 13.81], [-4.81, 5.68, 14.34], [0.0, 0.0, 15.26], [1.6, 3.83, 16.18], [0.0, 1.45, 16.71], [1.6, 2.38, 17.64], [0.0, 3.3, 18.56], [-4.81, 5.68, 19.09], [0.0, 0.0, 20.01], [1.62, 3.86, 20.96], [0.03, 1.49, 21.44], [1.6, 2.44, 22.42], [-0.01, 3.34, 23.32], [-4.88, 5.74, 23.83], [-3.17, 9.45, 25.0], [1.51, 3.9, 26.03], [-0.0, 6.48, 7.08], [-1.6, 2.32, 8.11], [-3.2, 3.43, 8.97], [1.6, 5.72, 9.63], [-0.0, 4.76, 10.51], [-1.6, 3.82, 11.42], [0.0, 6.2, 11.97], [-1.6, 2.38, 12.88], [-3.2, 3.3, 13.81], [1.6, 5.68, 14.34], [0.0, 4.75, 15.26], [-1.6, 3.83, 16.18], [0.0, 6.2, 16.71], [-1.6, 2.38, 17.64], [-3.2, 3.3, 18.56], [1.6, 5.68, 19.09], [0.0, 4.75, 20.01], [-1.6, 3.82, 20.94], [0.01, 6.18, 21.46], [-1.57, 2.32, 22.38], [-3.22, 3.26, 23.18], [1.69, 5.64, 23.9], [0.01, 4.78, 24.79], [-1.71, 3.82, 25.47], [-2.79, 3.72, 46.69], [-1.57, 2.71, 46.14], [-0.09, 1.66, 46.18], [-3.89, 4.53, 45.37], [-0.73, 5.56, 44.79], [0.88, 2.54, 44.84], [2.62, 5.17, 44.84], [1.01, 6.26, 44.93], [-2.48, 8.74, 44.91], [-0.67, 3.68, 44.9], [-3.99, 6.45, 44.91], [-0.07, 1.63, 43.56], [1.71, 3.88, 43.85], [-3.1, 7.49, 43.7], [-1.56, 2.76, 43.43], [-3.05, 3.85, 43.39], [-1.63, 6.37, 43.39], [0.92, 4.53, 42.13], [-5.51, 5.61, 42.05], [-0.76, 7.51, 42.12], [-2.39, 5.13, 42.12], [-3.79, 6.39, 42.1], [-0.9, 3.88, 42.08], [-2.39, 8.45, 42.12], [-2.35, 1.75, 42.08], [-1.63, 6.36, 40.85], [-3.08, 3.87, 40.85], [-1.56, 2.74, 40.68], [-3.16, 7.49, 40.68], [1.73, 3.87, 40.51], [-0.03, 1.61, 40.51], [-3.93, 4.56, 39.25], [-0.78, 5.68, 39.25], [0.85, 2.74, 39.25], [2.45, 5.12, 39.25], [-2.19, 1.63, 39.25], [-2.52, 8.6, 39.25], [-0.78, 3.72, 39.25], [-3.94, 6.51, 39.25], [-0.03, 1.61, 37.99], [1.73, 3.87, 37.99], [-3.16, 7.49, 37.82], [-1.56, 2.74, 37.81], [-3.08, 3.87, 37.64], [-1.63, 6.36, 37.64], [0.87, 4.56, 36.38], [-5.59, 5.68, 36.38], [-0.75, 7.49, 36.38], [-2.36, 5.12, 36.38], [-3.79, 6.38, 36.38], [-0.92, 3.85, 36.38], [-2.38, 8.47, 36.38], [-2.34, 1.76, 36.38], [-1.63, 6.36, 35.12], [-3.08, 3.87, 35.12], [-1.56, 2.74, 34.95], [-3.16, 7.49, 34.95], [1.73, 3.87, 34.78], [-0.03, 1.61, 34.78], [-3.93, 4.56, 33.52], [-0.78, 5.68, 33.52], [0.85, 2.74, 33.52], [2.45, 5.12, 33.52], [-2.19, 1.63, 33.52], [-2.52, 8.6, 33.52], [-0.78, 3.72, 33.52], [-3.94, 6.51, 33.52], [-0.03, 1.61, 32.26], [1.73, 3.87, 32.26], [-3.16, 7.49, 32.09], [-1.56, 2.74, 32.08], [-3.08, 3.87, 31.91], [-1.63, 6.36, 31.91], [0.88, 4.56, 30.65], [-5.55, 5.62, 30.69], [-0.76, 7.49, 30.64], [-2.37, 5.12, 30.65], [-3.79, 6.37, 30.65], [-0.91, 3.88, 30.68], [-2.38, 8.43, 30.66], [-2.33, 1.77, 30.7], [-1.63, 6.33, 29.34], [-3.06, 3.86, 29.35], [-1.49, 2.76, 29.31], [-3.19, 7.42, 29.13], [1.62, 3.82, 28.99], [0.04, 1.66, 29.12], [-4.09, 4.59, 27.83], [-0.76, 5.6, 27.78], [0.9, 2.7, 27.65], [2.5, 5.13, 28.07], [1.05, 6.28, 28.11], [-2.62, 8.7, 27.99], [-0.78, 3.61, 27.77], [-3.99, 6.48, 27.76], [-0.21, 1.44, 26.47], [-1.79, 2.42, 26.56], [-0.12, 6.34, 25.99]], "largest_force_eV_per_A": 0.021}, "notes_on_the_results": {"warnings": ["ZnAl₂O₄'s bare levels, and so the dipole, are those of its partly filled plane, and may be far from a real surface's. So may the line-up, where the crystals hardly bond.", "The joined cell has rearranged, moving an atom of O in ZnAl₂O₄ by 2.3 Å, and another search could end elsewhere."]}, "run_times": ["structure search with the learned potential PET-MAD and D3 (170 atoms): 818 s on 16 vCPUs (AMD EPYC).", "r²SCAN+rVV10 potentials and edges of a bulk crystal in our DFT code, 2 runs (6 to 14 atoms): 6 to 7 s each on 16 vCPUs (AMD EPYC, Intel Xeon).", "HSE06 band edges of a bulk crystal in our DFT code, 2 runs (6 to 14 atoms): 5 to 9 s each on 16 vCPUs (AMD EPYC).", "r²SCAN+rVV10 relaxation of a slab in our DFT code, 3 runs (72 to 170 atoms): 54 to 547 s each on 16 vCPUs (AMD EPYC).", "r²SCAN+rVV10 single point of a slab in our DFT code, 3 runs (72 to 170 atoms): 36 to 220 s each on 16 vCPUs (AMD EPYC, Intel Xeon)."]}